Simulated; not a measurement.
{"material": "amorphous Si₉₁Ti₉ oxynitride with 37% N", "family": "silicate, aluminate and oxynitride glasses", "design": {"Al": 0, "Mg": 0, "Sr": 0, "La": 0, "Y": 0, "Sc": 0, "Ta": 0, "Ti": 9, "nitrogen": 37}, "nominal_atomic_percent": {"Si": 33.86, "Ti": 3.35, "O": 39.56, "N": 23.23}, "method": "One small cell of this glass, which a learned potential quenched from the melt. r²SCAN in the DFT code relaxed the atoms without spin, in a cell whose volume the potential had set, and HSE06 was run on the result. A gap lies between a cell's highest filled and lowest empty levels at Γ, so tail and defect states count. The formation energy is from the elements' crystals and O₂ and N₂ molecules, with no correction. The quench is many orders of magnitude faster than any real melt's, and the glass has no hydrogen or pores, so a deposited film may be denser or lighter. This composition may crystallise, unmix or lose nitrogen when it is really melted.", "check_against_measurements": "None of these values has been checked against measurements.", "atoms_in_the_cell": {"N": 20, "O": 32, "Si": 28, "Ti": 3}, "shows_crystalline_order": false, "formation_energy_ev_per_atom": -2.079, "r2scan_gap_ev": 1.946, "hse06_gap_ev": 3.033, "relaxation": {"converged": true, "steps": 10, "energy_change_ev": -0.182, "largest_force_left_ev_per_angstrom": 0.029}, "structure_from_the_learned_potential": {"cubic_cell_side_angstrom": 10.24, "positions_angstrom": {"N": [[3.953, 7.183, 5.179], [8.777, 1.687, 5.498], [3.509, 6.96, 8.228], [8.448, 7.022, 0.494], [7.173, 4.659, 9.434], [2.623, 2.825, 4.359], [5.69, 8.997, 8.34], [6.216, 5.979, 4.313], [9.183, 9.585, 4.171], [9.649, 4.549, 7.978], [7.777, 4.934, 6.452], [9.831, 9.592, 10.155], [10.155, 4.075, 5.109], [0.646, 7.562, 8.763], [10.102, 6.764, 6.067], [8.496, 8.119, 8.126], [3.838, 0.064, 4.643], [3.686, 2.906, 1.54], [1.019, 0.695, 4.565], [4.045, 7.8, 2.797]], "O": [[7.569, 2.645, 7.838], [2.579, 7.093, 0.483], [7.709, 0.269, 7.636], [7.643, 3.71, 3.847], [8.627, 1.882, 0.493], [3.456, 2.575, 8.968], [0.852, 1.323, 1.153], [5.734, 6.816, 9.92], [2.051, 9.403, 1.457], [9.709, 2.638, 2.852], [5.203, 1.159, 10.025], [2.576, 1.384, 6.736], [2.098, 0.326, 9.236], [10.218, 9.56, 6.711], [8.764, 5.885, 3.034], [6.024, 1.363, 5.97], [5.99, 6.851, 7.136], [7.07, 9.809, 0.187], [3.943, 4.932, 3.345], [1.808, 5.103, 9.159], [4.957, 4.761, 6.375], [0.135, 3.794, 0.419], [1.85, 8.474, 4.229], [7.148, 8.786, 5.74], [6.449, 0.033, 3.754], [5.082, 2.342, 3.747], [4.373, 9.075, 0.422], [6.636, 5.398, 1.741], [0.955, 2.563, 8.497], [2.163, 4.854, 6.214], [10.178, 7.989, 2.228], [7.526, 8.124, 2.891]], "Si": [[9.867, 0.285, 5.409], [6.312, 5.625, 6.022], [7.941, 4.246, 8.084], [4.159, 2.307, 0.152], [2.272, 1.669, 8.292], [5.543, 9.804, 9.856], [9.046, 3.0, 4.305], [9.938, 2.474, 1.267], [5.161, 7.35, 8.495], [1.147, 10.218, 0.292], [9.511, 5.257, 6.362], [7.298, 5.185, 3.226], [0.574, 4.059, 9.092], [7.555, 9.145, 4.162], [3.315, 8.26, 1.318], [4.605, 6.383, 3.753], [3.873, 3.276, 3.147], [5.356, 0.949, 4.517], [7.485, 1.599, 6.632], [1.574, 3.914, 5.083], [9.386, 7.956, 9.604], [3.466, 8.584, 4.291], [7.044, 5.924, 0.2], [8.745, 7.276, 2.177], [2.526, 1.178, 5.082], [2.09, 6.712, 9.202], [10.018, 7.943, 7.204], [7.167, 8.902, 7.385]], "Ti": [[3.587, 5.967, 6.568], [8.387, 0.465, 9.647], [0.632, 9.35, 3.276]]}}, "structure_relaxed_by_dft": {"cubic_cell_side_angstrom": 10.24, "positions_angstrom": {"N": [[3.926, 7.188, 5.184], [8.74, 1.659, 5.487], [3.502, 6.947, 8.192], [8.425, 6.993, 0.5], [7.128, 4.63, 9.445], [2.612, 2.804, 4.306], [5.648, 9.022, 8.342], [6.216, 6.01, 4.332], [9.194, 9.566, 4.17], [9.627, 4.566, 8.02], [7.78, 4.971, 6.486], [9.842, 9.585, 10.108], [10.139, 4.032, 5.126], [0.643, 7.546, 8.772], [10.119, 6.765, 6.082], [8.494, 8.086, 8.12], [3.836, 0.077, 4.628], [3.729, 2.93, 1.52], [1.013, 0.698, 4.578], [4.048, 7.798, 2.806]], "O": [[7.579, 2.627, 7.828], [2.647, 7.061, 0.47], [7.691, 0.214, 7.623], [7.636, 3.735, 3.869], [8.678, 1.844, 0.413], [3.496, 2.579, 8.964], [0.85, 1.276, 1.216], [5.718, 6.815, 9.918], [2.06, 9.369, 1.426], [9.655, 2.601, 2.846], [5.279, 1.188, 10.026], [2.571, 1.421, 6.731], [2.103, 0.353, 9.24], [10.213, 9.561, 6.709], [8.764, 5.905, 3.046], [6.0, 1.378, 5.973], [6.113, 6.997, 7.162], [7.103, 9.764, 0.184], [3.951, 4.928, 3.368], [1.802, 5.098, 9.174], [4.975, 4.902, 6.455], [0.143, 3.767, 0.445], [1.844, 8.484, 4.164], [7.152, 8.785, 5.705], [6.462, 0.055, 3.738], [5.099, 2.365, 3.762], [4.413, 9.099, 0.451], [6.605, 5.392, 1.77], [0.972, 2.578, 8.509], [2.173, 4.786, 6.18], [10.129, 8.051, 2.227], [7.49, 8.111, 2.891]], "Si": [[9.859, 0.278, 5.409], [6.35, 5.714, 6.049], [7.926, 4.231, 8.101], [4.222, 2.339, 0.14], [2.296, 1.697, 8.299], [5.575, 9.827, 9.858], [9.01, 2.971, 4.31], [9.934, 2.442, 1.265], [5.141, 7.372, 8.51], [1.157, 10.213, 0.284], [9.518, 5.265, 6.399], [7.302, 5.213, 3.242], [0.558, 4.058, 9.11], [7.564, 9.149, 4.136], [3.344, 8.248, 1.306], [4.6, 6.388, 3.765], [3.882, 3.278, 3.144], [5.371, 0.958, 4.515], [7.464, 1.554, 6.648], [1.545, 3.862, 5.069], [9.361, 7.917, 9.601], [3.45, 8.593, 4.283], [7.009, 5.894, 0.211], [8.723, 7.286, 2.17], [2.517, 1.18, 5.083], [2.094, 6.704, 9.205], [10.019, 7.952, 7.207], [7.112, 8.787, 7.361]], "Ti": [[3.522, 5.969, 6.552], [8.398, 0.43, 9.597], [0.62, 9.401, 3.246]]}}, "run_times": ["a learned potential's quench at 7 K/ps in LAMMPS, 4 melts to a run, 4 runs (398 to 403 atoms): 5,913 to 6,100 s each on 4 vCPUs (AMD EPYC).", "a learned potential's quench of 6 small cells in LAMMPS (78 atoms): 230 s on 4 vCPUs (AMD EPYC).", "r²SCAN relaxation, 6 runs (78 to 83 atoms): 22 to 74 s each on 16 vCPUs (AMD EPYC, Intel Xeon).", "r²SCAN single point, 6 runs (78 to 83 atoms): 6 to 10 s each on 16 vCPUs (AMD EPYC, Intel Xeon).", "HSE06 single point, 6 runs (78 to 83 atoms): 14 to 46 s each on 16 vCPUs (AMD EPYC, Intel Xeon)."]}